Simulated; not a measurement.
{"formula": "Ba3LaInSe6", "space_group": "R-3c", "property": "Bader charges", "method": {"name": "r²SCAN+rVV10, with Bader's analysis of the density", "program": "our DFT code", "known_error": "In our tests on over 100 crystals, our DFT code's and VASP's mean charges of an element differed by 0.01 e in the median, and by about 0.3 e at most, in perchlorates, where our DFT code's match a calculation with all the electrons."}, "notes": ["A Bader charge is not an oxidation state: in a salt it's usually smaller, and in an alloy it also counts how the atoms share the space.", "Our own script averages the atoms' charges, and gives any maximum of the density on a bond between two like atoms of a non-metal or metalloid to those atoms.", "The remaining notes are on the crystal's structure and ground state.", "The gap in r²SCAN+rVV10 is typically 20 to 30% too narrow, by our tests."], "values": {"mean_charges_e": {"Ba": 1.46, "La": 1.81, "In": 1.2, "Se": -1.23}, "mean_basin_volumes_Å3": {"Ba": 27.4, "La": 23.1, "In": 16.4, "Se": 35.7}}, "structure": {"cell": {"a": 12.593, "c": 14.663}, "sites": [["Ba", "18e", 0.3829, 0, 0.25], ["La", "6a", 0, 0, 0.25], ["In", "6b", 0, 0, 0], ["Se", "36f", 0.0302, 0.1902, 0.3872]], "relaxed_in": "r²SCAN+rVV10", "starting_structure": "a guess, made by putting other elements into another crystal's structure, and relaxing or resizing it with learned potentials"}, "ground_state": {"method": "r²SCAN+rVV10", "program": "our DFT code", "energy_above_hull_meV_per_atom": 0, "magnetic_order": "none"}, "run_times": {"this_property": ["Our DFT code, r²SCAN+rVV10 single point with Bader charges (22 atoms, 54 k-points): 19 s on 16 vCPUs (AMD EPYC)."]}}